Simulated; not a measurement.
{"title": "Ordered monolayers of R–Si(OH)₃ (R = 11-aminoundecyl) on α-quartz SiO₂(0001) with 9.7 geminal silanols per nm²", "method": "Plane-wave PAW DFT in VASP 6.6.1, at 0 K with no vibrations. rev-vdW-DF2 relaxed the structures, and r²SCAN+rVV10, optB88-vdW and BEEF-vdW are single points on those. The three vdW-DFs use VASP's recommended PAW datasets at 500 eV, and r²SCAN+rVV10 harder ones at 600 eV. The single points have real-space projectors, a dipole correction and on a metal a finer mesh of k-points than the relaxations. Smearing is Gaussian, of 0.15 eV on a metal and otherwise 0.03, and energies are extrapolated to none. At each density, rigid molecules with extended chains were packed from random starts, the learned potential PET-MAD-S with D3 relaxed and varied the best of those, and DFT relaxed the lowest few. The free molecule is the lowest of up to four conformers, with its chain extended.", "known_errors": "This kind of calculation missed our marks against measured monolayers, each of which was compared at its measured density, or else at the one with the lowest energy per molecule. For 33 layers the change of work function was off by 0.5 to 0.6 eV (69 to 87%, by the functional), mostly too negative, which is about as poor as guessing one value. Only 8 of those were measured from a clean face, and there rev-vdW-DF2 was off by 0.4 eV (56%). The tilts of 22 were off by 23° (109%), mostly too large. The thicknesses of 13 were off by 18%, and the densities of 18 by 19%, both mostly too small. The energies are unchecked. A second, harder search of 55 random layers found a packing over 0.1 eV lower for 3 of them, by up to 0.3 eV (16%). It moved their changes of work function, which depend strongly on the packing, by about 0.14 eV (12%) on average, and by up to 1.6 eV. Finer k-points moved 16 layers' energies by at most 0.02 eV (0.3% on average). The layer is a perfect crystal with at most three molecules in its cell, on a flat face. So small a cell can space the heads unevenly, which overstates a layer's crowding. A real layer has disordered chains, domains and pinholes, and may rebuild the face, as thiolates do on Cu, Ag and Au by binding adatoms. The search started from the stated form of the head, with acidic protons free to move, so another form may be lower. No barrier to forming the layer, or to its falling apart, was calculated. The energies leave out the entropy that a gas loses on binding, and any solvent, so they don't by themselves say which density forms. Its silanols aren't condensed with each other, as a real silane layer's partly are.", "face": {"name": "α-quartz SiO₂(0001) with 9.7 geminal silanols per nm²", "made": "The slab was cut from the bulk crystal, with five planes of Si. Its lowest layers are held at the bulk's places, and their cut bonds are capped with OH. Its top was annealed with the learned potential PET-MAD-S 1.6, and r²SCAN+rVV10 then chose among several forms. It keeps the lattice constants of r²SCAN+rVV10, and was relaxed again in each layer's own cell."}, "molecule": {"formula": "C₁₁H₂₇NO₃Si", "smiles": "O[Si](O)(O)CCCCCCCCCCCN", "R": "11-aminoundecyl"}, "equation": "O–H* + R–Si(OH)₃ → O–Si(OH)₂R* + H₂O", "notation": "* marks what is on the face, and a negative energy is downhill from the clean face and the gas. A tilt is from the face's normal, and the thickness runs from the clean face's highest atom to each molecule's highest, both other than H, and is averaged over the cell's molecules. The change of work function is that of the vacuum level over the face, against that under the slab. It leaves out band bending.", "layers": [{"molecules_per_nm²": 4.87, "area_per_molecule_Å²": 20.5, "molecules_in_the_cell": 1, "k_points": "4×4", "energy_of_the_equation_per_molecule_eV": {"rev-vdW-DF2": -1.36, "r²SCAN+rVV10": -1.51, "optB88-vdW": -1.9, "BEEF-vdW": -0.73}, "energy_per_area_in_rev-vdW-DF2_eV_per_nm²": -6.6, "change_of_work_function_eV": {"rev-vdW-DF2": -1.99, "r²SCAN+rVV10": -2.01, "optB88-vdW": -1.99, "BEEF-vdW": -1.97}, "tilt_of_each_tail_degrees": [37], "thickness_Å": 14.7, "gauche_bonds_within_the_cell's_tails": 0, "each_molecule's_bonds_to_the_face_Å": ["Si–O 1.63"], "packings_relaxed_with_the_potential": 80, "DFT's_other_packings_above_it_eV_per_molecule": [0.11, 0.18], "notes_on_the_results": {"doubts": ["One of the face's O has moved by 0.9 Å under the layer, and the values include that change of the face."]}}, {"molecules_per_nm²": 3.25, "area_per_molecule_Å²": 30.8, "molecules_in_the_cell": 2, "k_points": "2×4", "energy_of_the_equation_per_molecule_eV": {"rev-vdW-DF2": -1.38, "r²SCAN+rVV10": -1.42, "optB88-vdW": -1.88, "BEEF-vdW": -1.04}, "energy_per_area_in_rev-vdW-DF2_eV_per_nm²": -4.5, "change_of_work_function_eV": {"rev-vdW-DF2": 0.35, "r²SCAN+rVV10": 0.37, "optB88-vdW": 0.36, "BEEF-vdW": 0.35}, "tilt_of_each_tail_degrees": [54, 54], "thickness_Å": 11.2, "gauche_bonds_within_the_cell's_tails": 0, "each_molecule's_bonds_to_the_face_Å": ["Si–O 1.68", "Si–O 1.69"], "packings_relaxed_with_the_potential": 80, "DFT's_other_packings_above_it_eV_per_molecule": [0.02, 0.11]}], "between_the_densities": {"molecules_per_nm²_with_the_lowest_energy_per_molecule": {"rev-vdW-DF2": 3.25, "r²SCAN+rVV10": 4.87, "optB88-vdW": 4.87, "BEEF-vdW": 3.25}, "one_density_is_within_0.05_eV_of_the_lowest_in_every_method": false, "energy_of_each_added_molecule_eV": {"from 3.25 to 4.87 per nm²": {"rev-vdW-DF2": -1.3, "r²SCAN+rVV10": -1.7, "optB88-vdW": -2.0, "BEEF-vdW": -0.1}}, "note": "An added molecule's energy is a small difference between two layers, which magnifies their errors several times."}, "structure_of_one_layer": {"molecules_per_nm²": 4.87, "cell_Å": [[-0.92, 4.78, 0.0], [-4.599, 1.593, 0.0], [0.0, 0.0, 48.0]], "atoms_Å": ["Si -0.49 2.56 2.10 held", "O -4.12 5.29 2.70 held", "O -0.87 1.54 3.29 held", "Si -2.13 0.74 3.89 held", "O -2.55 4.10 4.49", "O -2.84 1.56 5.11", "Si -2.88 3.07 5.72", "O -4.34 3.35 6.35", "O -1.79 3.27 6.91", "Si -5.09 4.15 7.56", "O -4.15 5.31 8.22", "O -0.85 1.50 8.75", "Si -2.06 0.60 9.34", "O -4.30 3.22 1.00 held", "H -4.60 2.30 1.01 held", "O -1.66 3.46 1.44 held", "H -2.56 3.19 1.19 held", "O -2.54 1.24 10.76", "O -2.54 3.85 9.70", "H -1.92 3.72 10.48", "Si -3.54 1.45 12.03", "O -4.79 0.37 11.94", "O -4.22 2.94 11.76", "C -2.61 1.18 13.62", "C -3.41 0.97 14.91", "C -3.97 2.25 15.52", "C -4.62 1.99 16.88", "C -5.20 3.23 17.57", "C -5.81 2.92 18.93", "C -6.38 4.14 19.64", "C -6.98 3.83 21.01", "C -7.54 5.07 21.71", "C -8.14 4.78 23.09", "C -8.68 6.03 23.76", "N -9.35 5.70 25.03", "H -4.45 -0.57 11.97", "H -3.81 3.31 10.93", "H -1.88 1.99 13.76", "H -2.02 0.27 13.40", "H -2.76 0.49 15.66", "H -4.24 0.26 14.74", "H -3.16 2.99 15.63", "H -4.70 2.71 14.83", "H -5.42 1.24 16.76", "H -3.87 1.52 17.55", "H -5.96 3.70 16.92", "H -4.40 3.98 17.69", "H -5.04 2.45 19.58", "H -6.61 2.16 18.82", "H -7.16 4.61 19.00", "H -5.59 4.91 19.75", "H -6.21 3.37 21.65", "H -7.78 3.08 20.91", "H -6.74 5.83 21.81", "H -8.31 5.53 21.07", "H -8.96 4.04 23.00", "H -7.37 4.31 23.74", "H -9.44 6.50 23.11", "H -7.86 6.77 23.88", "H -8.67 5.31 25.69", "H -9.71 6.56 25.47"]}, "run_times": ["rev-vdW-DF2 relaxation of a molecule in VASP, with the learned potential PET-MAD-S choosing the steps, 4 runs (43 atoms): 396 to 907 s each on 32 vCPUs (AMD EPYC).", "single points of a molecule in VASP, in rev-vdW-DF2, optB88-vdW, BEEF-vdW (43 atoms): 570 s on 32 vCPUs (AMD EPYC).", "single points of a molecule in VASP, in r²SCAN+rVV10 (43 atoms): 577 s on 32 vCPUs (AMD EPYC).", "rev-vdW-DF2 relaxation of a molecule in VASP, with the learned potential PET-MAD-S choosing the steps (3 atoms): 206 s on 8 vCPUs (AMD EPYC).", "single points of a molecule in VASP, in rev-vdW-DF2, optB88-vdW, BEEF-vdW (3 atoms): 410 s on 8 vCPUs (AMD EPYC).", "single points of a molecule in VASP, in r²SCAN+rVV10 (3 atoms): 295 s on 8 vCPUs (AMD EPYC).", "search over packings with the learned potential PET-MAD-S and D3 (61 atoms): 596 s on 16 vCPUs (AMD EPYC).", "rev-vdW-DF2 relaxation in VASP, with the learned potential PET-MAD-S choosing the steps, 9 runs (61 to 143 atoms): 412 to 2,384 s each on 32 vCPUs (AMD EPYC, Intel Xeon).", "rev-vdW-DF2 relaxation in VASP, with the learned potential PET-MAD-S choosing the steps, 2 runs (21 atoms): 463 to 586 s each on 16 vCPUs (AMD EPYC).", "single points in VASP, in rev-vdW-DF2, optB88-vdW, BEEF-vdW, 3 runs (61 to 143 atoms): 841 to 1,702 s each on 32 vCPUs (AMD EPYC, Intel Xeon).", "single points in VASP, in r²SCAN+rVV10, 4 runs (21 to 143 atoms): 374 to 1,472 s each on 32 vCPUs (AMD EPYC).", "single points in VASP, in rev-vdW-DF2, with spin, 2 runs (61 to 143 atoms): 364 to 1,110 s each on 32 vCPUs (AMD EPYC).", "single points in VASP, in rev-vdW-DF2, optB88-vdW, BEEF-vdW (21 atoms): 429 s on 16 vCPUs (AMD EPYC).", "search over packings with the learned potential PET-MAD-S and D3 (143 atoms): 854 s on 32 vCPUs (AMD EPYC)."]}